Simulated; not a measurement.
{"formula": "TlIn4S5Br", "space_group": "P2_1/m", "property": "orbital make-up of the electronic states", "method": {"name": "r²SCAN, with Löwdin's projections of the states", "program": "our DFT code", "known_error": "In our tests on 61 crystals, our DFT code and VASP agreed within 0.05 eV on a centre and 1 point on a share nine times in ten, but another choice of orbitals often changes a share by 10 to 60% of itself, and typically moves a centre by 0.1 eV, or by 0.3 for an early metal's d and 0.7 for a metal's p."}, "notes": ["Our DFT code projects the states on free atoms' orbitals, made orthogonal by Löwdin's method, and our own script averages over energy, so counts and shares are approximate.", "A shell's centre is the mean energy of the middle 80% of its filled states, over all its element's atoms, and its marks are the means around their 10% and 90% points. Its count includes its share of the bonds, so a formally empty shell has one too.", "Energies are from the valence-band top, and states are counted down to −17 eV. A shell may have gaps between its marks, so its centre is a mean and needn't be a level. Weight in a distant band can pull a mark far out, and the centre too.", "The shares of the highest filled and the lowest empty state are means over any states that are degenerate with them. Those within 0.3 eV can differ, since a flatter band nearby can outweigh that state.", "The rest of the states lies in shells that aren't named, such as most elements' outer s, or in no orbital, as between the atoms.", "These states are calculated without spin–orbit coupling, which would split Br 4p, In 5p and Tl 6p.", "The remaining notes are on the crystal's structure and ground state.", "Without spin–orbit coupling, the gap in r²SCAN of a halide of Tl or Pb is typically about 10% too narrow."], "values": {"filled_shells": {"Tl 6s": {"electrons_per_atom": 1.9, "centre_eV": -4.16, "lower_mark_eV": -5.8, "upper_mark_eV": -1.1}, "Tl 6p": {"electrons_per_atom": 0.8, "centre_eV": null, "lower_mark_eV": null, "upper_mark_eV": -1.3}, "In 5s": {"electrons_per_atom": 1.0, "centre_eV": -5.53, "lower_mark_eV": -11.0, "upper_mark_eV": -2.4}, "In 5p": {"electrons_per_atom": 1.5, "centre_eV": null, "lower_mark_eV": null, "upper_mark_eV": -1.3}, "S 3p": {"electrons_per_atom": 4.6, "centre_eV": -2.4, "lower_mark_eV": -5.2, "upper_mark_eV": -0.9}, "Br 4p": {"electrons_per_atom": 5.3, "centre_eV": -2.53, "lower_mark_eV": -4.8, "upper_mark_eV": -1.2}}, "shares_within_0.3_eV_of_the_valence_band_top_percent": {"S 3p": 68, "In 5p": 13, "In 5s": 9, "Tl 6s": 3, "Br 4p": 3, "Tl 6p": 1, "the rest": 3}, "shares_within_0.3_eV_of_the_conduction_band_bottom_percent": {"In 5s": 45, "S 3p": 28, "In 5p": 8, "Tl 6p": 7, "Br 4p": 2, "the rest": 10}, "shares_of_the_highest_filled_state_percent": {"S 3p": 66, "In 5p": 10, "Tl 6s": 8, "In 5s": 7, "Br 4p": 6, "Tl 6p": 1, "the rest": 3}, "shares_of_the_lowest_empty_state_percent": {"In 5s": 44, "S 3p": 27, "Tl 6p": 10, "In 5p": 7, "Br 4p": 1, "the rest": 11}}, "structure": {"cell": {"a": 9.061, "b": 3.966, "c": 15.353, "beta": 93.86}, "sites": [["Tl", "2e", 0.1199, 0.25, 0.1656], ["In", "2e", 0.3687, 0.25, 0.9348], ["In", "2e", 0.4561, 0.25, 0.3589], ["In", "2e", 0.7344, 0.25, 0.2946], ["In", "2e", 0.8434, 0.25, 0.5525], ["S", "2e", 0.1898, 0.25, 0.7964], ["S", "2e", 0.3316, 0.25, 0.5011], ["S", "2e", 0.4663, 0.25, 0.0994], ["S", "2e", 0.7072, 0.25, 0.6973], ["S", "2e", 0.9658, 0.25, 0.4011], ["Br", "2e", 0.8341, 0.25, 0.0069]], "relaxed_in": "r²SCAN", "starting_structure": "a guess, made by putting other elements into another crystal's structure, and relaxing or resizing it with learned potentials"}, "ground_state": {"method": "r²SCAN", "program": "our DFT code", "energy_above_hull_meV_per_atom": 0, "magnetic_order": "none"}, "notes_on_the_results": {"notes": ["Part of Tl 6p lies far down, among the s bands, which pull its lower mark down to −13.7 eV, and can pull its centre too, which comes out at −4.43 eV, so neither is given as a value.", "Part of In 5p lies far down, among the s bands, which pull its lower mark down to −13.0 eV, and can pull its centre too, which comes out at −5.24 eV, so neither is given as a value."]}, "run_times": {"this_property": ["Our DFT code, r²SCAN single point with density of states (22 atoms, 63 k-points, 336-point k-mesh for the density of states): 2.0 min on 16 vCPUs (Intel Xeon)."]}}